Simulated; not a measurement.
{"series": "Thermal ALD on tetragonal MoSi₂(112) from Mo(C6H6)2", "what_changes": "the co-reactant", "about": "These values are gathered from the members' own records, and the series may have further members that aren't given here. A pair of members is compared in the methods that have both. The methods disagree on it if two put it in opposite orders, each by more than any stated margin, and it's otherwise too close to tell if one is within that margin. Signs are counted likewise. A percentage is null where the mean size is within the margin. Agreement between methods doesn't show that they're right.", "quantities": [{"quantity": "the lowest temperature at which the film grows, limited or not, in K", "methods_and_checks": ["Our own mean-field simulations of thermal ALD on one face of the film, every 25 °C from 50 to 650 °C, with rate constants from plane-wave DFT: rev-vdW-DF2's structures and vibrations, and each functional's single points. Doses are 10 Pa of the precursor for 2 s and 100 Pa of each co-reactant for 10 s. optB88-vdW is close kin to rev-vdW-DF2, and RPBE has no dispersion, which can give a molecule a false barrier to landing. The model has only the film's own surface and buries free carbon only where a quantity says so, so it can miss the decomposition that ends a real window. It assumes that by-products never return, so that an uphill cycle can run, that a dose of Si or B limits itself, and that just one layer of a compound film can react in a cycle, and mixes freely. It also assumes that H and a co-reactant's own species don't crowd the precursor's, though in DFT's layers they do. Many windows rest on that, so a note gives rev-vdW-DF2's value with shared crowding where it differs. Each cycle has its own list of steps, whose choice can change a carbon-bearing precursor's growth hundreds of times, and decide whether there is any. A full layer can jam, since a step's products need their whole size in it, which can give a false lack of growth. Growth can be very sensitive to those sizes: making one residue 7% smaller cut one cycle's a hundredfold, and giving fragments that differ only in H their own sizes, in place of one, moved some onsets by over 200 K, in several functionals alike. Growth counts as the film's where it's near its composition, the precursor doesn't go on depositing with its residues, and no one foreign solid stays favoured, with over one atom a nm² of its foreign elements on the face, through all the doses (in unlimited growth, the precursor's) of the last cycle, or of most of the last ones where they swing. One usually is after some dose, so a real film may be impure. Growth doesn't count as self-limited where a longer dose of the precursor, or of a co-reactant with Al or Zn, was found to raise the deposit steeply, to several layers. All four functionals put every checked deposition from a halide, a carbonyl or RuO4 too far uphill, by about half of its enthalpy's mean size, so a lack of growth, or etching, may be false even where they agree. This model missed our pass mark against published processes (70% of each outcome right, and temperatures within 50 K, better than guessing their median and 75% in order). So did an earlier version, whose cases guided its changes. It ran at its own doses, on flat faces, and is fitted to no case, but wasn't built blind to any. Growth counted, self-limited or not, at any temperature that the paper tried, unless one foreign solid stayed favoured. The figures are rev-vdW-DF2's. Its new cases are too few for a pass. Of 6 processes that grew the metal, it grew it in 3, but all of those are just old cases with one more dose. In 6 that grew an oxide or a nitride, it grew no metal, but nothing else either. For 7 precursors, its temperatures of decomposition were a mean 219 K from the published ones (42% of the absolute temperature; +162 K with its sign), or 120 K (23%; +40 K) if their carbon can become graphite, against 85 K for guessing their median. Many of the published ones are only upper bounds, and one is disputed. On the old cases, which are no test of the changes, it grew the metal in 19 of the 24 that did (RPBE in 4, and rev-vdW-DF2 in 2 if every adsorbate crowds every other), and wrongly in 3 of the 11 that didn't. It was off by 78 K (16%; +58 K) in 18 lowest reported temperatures of growth, against 47 K for guessing, and by 267 K (50%; +255 K) in 8 of decomposition, or 126 K (24%; +37 K) with graphite, against 86 K. Temperatures outside 50 to 650 °C count as those ends, and without graphite 9 of the 15 precursors didn't decompose below 650 °C. Most of the processes that grew the metal burn the ligands of Ru, Rh or Ir, and none confirms the model's growth from a chloride, or of a silicide or an aluminide. The model also missed our pass mark on published processes for Co, Cu, Ni, Pt, W and four nitrides, with no silicide or aluminide among them. They were listed beforehand, but the model was then changed after runs on closely related cycles, and a few weren't calculated. In rev-vdW-DF2 it grew the metal in 13 of 15 that did (7 if every adsorbate crowds every other, and 4 in RPBE), though two of those were only a Cu precursor's own decomposition. The count stayed at 13 until more of nitrogen's steps were added, which made it 14, but that came after these results had been seen, so the gain is no test. It grew the metal in just 2 of 12 more that had been set aside as poorer tests. It grew a conducting nitride in 2 of 10 that did, and only from 450 °C. Of 28 that gave an oxide, another nitride or nothing, it wrongly grew the conductor in 11 (4 with that crowding), and nothing in 14. With O₂ or O₃ as the only co-reactant, all 12 processes of Co, Cu, Ni and W really gave oxides, but it gave the metal in 7. It was off by a mean 122 K (23% of the absolute temperature; +89 K with its sign) in 11 lowest reported temperatures of growth, most of all on the nitrides, against 79 K for guessing their median. In 11 temperatures of decomposition, many only bounds and none on Cu or Ni, it was off by 264 K (51%; +264 K), or 135 K (26%; +84 K) with graphite, against 66 K. Those figures count as 650 °C the 2 that didn't grow below that, and the 7 that didn't decompose (1 with graphite)."], "members": [{"member": "Si2Cl6 and then H2", "note": "None up to 923 K in rev-vdW-DF2, r²SCAN+rVV10, optB88-vdW and RPBE. The cycles already deposit from 673 K in rev-vdW-DF2 (solid C) and 748 K in r²SCAN+rVV10 (solid SiC), and only the favouring of that solid keeps this from counting. How much of it would form wasn't calculated. Any metal from the precursor by itself grows at this compound face's rates, though it would soon cover the face, so such growth may be false. The precursor's carbon has no sink in the model's main runs, so any that stays shuts the face, and limits the growth by assumption. A lack of deposition by the precursor alone, or a window's upper end, is therefore no sign that it's stable. In the other limit, if its carbon can also become graphite with no barrier, which may be too easy, the precursor alone still stops up to 650 °C in rev-vdW-DF2. Other residues, or fragments that don't reach bare C, can still shut the face, so that is no sign of stability either. "}, {"member": "Si2H6", "note": "None up to 923 K in RPBE. With shared crowding, none. The cycles already deposit from 573 K in rev-vdW-DF2 (solid SiC), 623 K in r²SCAN+rVV10 (solid SiC) and 573 K in optB88-vdW (solid SiC), and only the favouring of that solid keeps this from counting. How much of it would form wasn't calculated. At 400 °C rev-vdW-DF2 favours solid C after Mo(C6H6)2, by 0.57 eV an atom. The model keeps such atoms on top, for another dose to remove, so a real film may be less pure, or that solid. Any metal from the precursor by itself grows at this compound face's rates, though it would soon cover the face, so such growth may be false. The precursor's carbon has no sink in the model's main runs, so any that stays shuts the face, and limits the growth by assumption. A lack of deposition by the precursor alone, or a window's upper end, is therefore no sign that it's stable. In the other limit, if its carbon can also become graphite with no barrier, which may be too easy, the precursor alone still stops up to 650 °C in rev-vdW-DF2. Other residues, or fragments that don't reach bare C, can still shut the face, so that is no sign of stability either. Near or below the simulated amounts of Si*, DFT's layers rebuild the face or react, so their saturation is unsure, and a real face may go on reacting.", "rev-vdW-DF2": 648.0, "r²SCAN+rVV10": 698.0, "optB88-vdW": 648.0}, {"member": "Si3H8", "note": "None up to 923 K in RPBE. With shared crowding, none. The cycles already deposit from 573 K in rev-vdW-DF2 (solid SiC), 623 K in r²SCAN+rVV10 (solid SiC) and 573 K in optB88-vdW (solid SiC), and only the favouring of that solid keeps this from counting. How much of it would form wasn't calculated. At 400 °C rev-vdW-DF2 favours solid C after Mo(C6H6)2, by 0.57 eV an atom. The model keeps such atoms on top, for another dose to remove, so a real film may be less pure, or that solid. Any metal from the precursor by itself grows at this compound face's rates, though it would soon cover the face, so such growth may be false. The precursor's carbon has no sink in the model's main runs, so any that stays shuts the face, and limits the growth by assumption. A lack of deposition by the precursor alone, or a window's upper end, is therefore no sign that it's stable. In the other limit, if its carbon can also become graphite with no barrier, which may be too easy, the precursor alone still stops up to 650 °C in rev-vdW-DF2. Other residues, or fragments that don't reach bare C, can still shut the face, so that is no sign of stability either. Near or below the simulated amounts of Si*, DFT's layers rebuild the face or react, so their saturation is unsure, and a real face may go on reacting.", "rev-vdW-DF2": 648.0, "r²SCAN+rVV10": 698.0, "optB88-vdW": 673.0}, {"member": "SiCl4 and then H2", "note": "None up to 923 K in rev-vdW-DF2, r²SCAN+rVV10, optB88-vdW and RPBE. The cycles already deposit from 723 K in rev-vdW-DF2 (solid MoC) and 823 K in r²SCAN+rVV10 (solid SiC), and only the favouring of that solid keeps this from counting. How much of it would form wasn't calculated. Any metal from the precursor by itself grows at this compound face's rates, though it would soon cover the face, so such growth may be false. The precursor's carbon has no sink in the model's main runs, so any that stays shuts the face, and limits the growth by assumption. A lack of deposition by the precursor alone, or a window's upper end, is therefore no sign that it's stable. In the other limit, if its carbon can also become graphite with no barrier, which may be too easy, the precursor alone still stops up to 650 °C in rev-vdW-DF2. Other residues, or fragments that don't reach bare C, can still shut the face, so that is no sign of stability either. "}, {"member": "SiH2I2", "note": "None up to 923 K in RPBE. With shared crowding, none. The cycles already deposit from 573 K in rev-vdW-DF2 (solid SiC), 623 K in r²SCAN+rVV10 (solid SiC) and 573 K in optB88-vdW (solid SiC), and only the favouring of that solid keeps this from counting. How much of it would form wasn't calculated. At 400 °C rev-vdW-DF2 favours solid C after Mo(C6H6)2, by 0.57 eV an atom. The model keeps such atoms on top, for another dose to remove, so a real film may be less pure, or that solid. Any metal from the precursor by itself grows at this compound face's rates, though it would soon cover the face, so such growth may be false. The precursor's carbon has no sink in the model's main runs, so any that stays shuts the face, and limits the growth by assumption. A lack of deposition by the precursor alone, or a window's upper end, is therefore no sign that it's stable. In the other limit, if its carbon can also become graphite with no barrier, which may be too easy, the precursor alone still stops up to 650 °C in rev-vdW-DF2. Other residues, or fragments that don't reach bare C, can still shut the face, so that is no sign of stability either. Near or below the simulated amounts of Si*, DFT's layers rebuild the face or react, so their saturation is unsure, and a real face may go on reacting.", "rev-vdW-DF2": 648.0, "r²SCAN+rVV10": 723.0, "optB88-vdW": 648.0}, {"member": "SiH3CH3", "note": "None up to 923 K in r²SCAN+rVV10 and RPBE. With shared crowding, none. The cycles already deposit from 573 K in rev-vdW-DF2 (solid SiC), 623 K in r²SCAN+rVV10 (solid SiC) and 598 K in optB88-vdW (solid SiC), and only the favouring of that solid keeps this from counting. How much of it would form wasn't calculated. Any metal from the precursor by itself grows at this compound face's rates, though it would soon cover the face, so such growth may be false. The precursor's carbon has no sink in the model's main runs, so any that stays shuts the face, and limits the growth by assumption. A lack of deposition by the precursor alone, or a window's upper end, is therefore no sign that it's stable. In the other limit, if its carbon can also become graphite with no barrier, which may be too easy, the precursor alone still stops up to 650 °C in rev-vdW-DF2. Other residues, or fragments that don't reach bare C, can still shut the face, so that is no sign of stability either. Near or below the simulated amounts of CHC* and Si*, DFT's layers rebuild the face or react, so their saturation is unsure, and a real face may go on reacting.", "rev-vdW-DF2": 898.0, "optB88-vdW": 873.0}, {"member": "SiH3Cl", "note": "None up to 923 K in RPBE. With shared crowding, none. The cycles already deposit from 573 K in rev-vdW-DF2 (solid SiC), 623 K in r²SCAN+rVV10 (solid SiC) and 573 K in optB88-vdW (solid SiC), and only the favouring of that solid keeps this from counting. How much of it would form wasn't calculated. At 400 °C rev-vdW-DF2 favours solid SiC after Mo(C6H6)2, by 0.67 eV an atom. The model keeps such atoms on top, for another dose to remove, so a real film may be less pure, or that solid. Any metal from the precursor by itself grows at this compound face's rates, though it would soon cover the face, so such growth may be false. The precursor's carbon has no sink in the model's main runs, so any that stays shuts the face, and limits the growth by assumption. A lack of deposition by the precursor alone, or a window's upper end, is therefore no sign that it's stable. In the other limit, if its carbon can also become graphite with no barrier, which may be too easy, the precursor alone still stops up to 650 °C in rev-vdW-DF2. Other residues, or fragments that don't reach bare C, can still shut the face, so that is no sign of stability either. Near or below the simulated amounts of Si*, DFT's layers rebuild the face or react, so their saturation is unsure, and a real face may go on reacting.", "rev-vdW-DF2": 648.0, "r²SCAN+rVV10": 698.0, "optB88-vdW": 648.0}, {"member": "SiH3N(CH3)2", "note": "None up to 923 K in RPBE. With shared crowding, none. The cycles already deposit from 573 K in rev-vdW-DF2 (solid SiC), 623 K in r²SCAN+rVV10 (solid SiC) and 573 K in optB88-vdW (solid SiC), and only the favouring of that solid keeps this from counting. How much of it would form wasn't calculated. Any metal from the precursor by itself grows at this compound face's rates, though it would soon cover the face, so such growth may be false. The precursor's carbon has no sink in the model's main runs, so any that stays shuts the face, and limits the growth by assumption. A lack of deposition by the precursor alone, or a window's upper end, is therefore no sign that it's stable. In the other limit, if its carbon can also become graphite with no barrier, which may be too easy, the precursor alone still stops up to 650 °C in rev-vdW-DF2. Other residues, or fragments that don't reach bare C, can still shut the face, so that is no sign of stability either. Near or below the simulated amounts of Si*, DFT's layers rebuild the face or react, so their saturation is unsure, and a real face may go on reacting.", "rev-vdW-DF2": 873.0, "r²SCAN+rVV10": 698.0, "optB88-vdW": 848.0}, {"member": "SiH4", "note": "None up to 923 K in RPBE. With shared crowding, none. The cycles already deposit from 573 K in rev-vdW-DF2 (solid SiC), 623 K in r²SCAN+rVV10 (solid SiC) and 573 K in optB88-vdW (solid SiC), and only the favouring of that solid keeps this from counting. How much of it would form wasn't calculated. At 400 °C rev-vdW-DF2 favours solid C after Mo(C6H6)2, by 0.57 eV an atom. The model keeps such atoms on top, for another dose to remove, so a real film may be less pure, or that solid. Any metal from the precursor by itself grows at this compound face's rates, though it would soon cover the face, so such growth may be false. The precursor's carbon has no sink in the model's main runs, so any that stays shuts the face, and limits the growth by assumption. A lack of deposition by the precursor alone, or a window's upper end, is therefore no sign that it's stable. In the other limit, if its carbon can also become graphite with no barrier, which may be too easy, the precursor alone still stops up to 650 °C in rev-vdW-DF2. Other residues, or fragments that don't reach bare C, can still shut the face, so that is no sign of stability either. Near or below the simulated amounts of Si*, DFT's layers rebuild the face or react, so their saturation is unsure, and a real face may go on reacting.", "rev-vdW-DF2": 648.0, "r²SCAN+rVV10": 698.0, "optB88-vdW": 648.0}, {"member": "SiH4 and then H2", "note": "None up to 923 K in RPBE. With shared crowding, none. The cycles already deposit from 573 K in rev-vdW-DF2 (solid SiC), 598 K in r²SCAN+rVV10 (solid SiC) and 573 K in optB88-vdW (solid SiC), and only the favouring of that solid keeps this from counting. How much of it would form wasn't calculated. At 400 °C rev-vdW-DF2 favours solid C after Mo(C6H6)2, by 0.57 eV an atom. The model keeps such atoms on top, for another dose to remove, so a real film may be less pure, or that solid. Any metal from the precursor by itself grows at this compound face's rates, though it would soon cover the face, so such growth may be false. The precursor's carbon has no sink in the model's main runs, so any that stays shuts the face, and limits the growth by assumption. A lack of deposition by the precursor alone, or a window's upper end, is therefore no sign that it's stable. In the other limit, if its carbon can also become graphite with no barrier, which may be too easy, the precursor alone still stops up to 650 °C in rev-vdW-DF2. Other residues, or fragments that don't reach bare C, can still shut the face, so that is no sign of stability either. Near or below the simulated amounts of Si*, DFT's layers rebuild the face or react, so their saturation is unsure, and a real face may go on reacting.", "rev-vdW-DF2": 648.0, "r²SCAN+rVV10": 673.0, "optB88-vdW": 648.0}, {"member": "SiHCl3 and then H2", "note": "None up to 923 K in rev-vdW-DF2, r²SCAN+rVV10, optB88-vdW and RPBE. The cycles already deposit from 648 K in rev-vdW-DF2 (solid C) and 723 K in r²SCAN+rVV10 (solid SiC), and only the favouring of that solid keeps this from counting. How much of it would form wasn't calculated. Any metal from the precursor by itself grows at this compound face's rates, though it would soon cover the face, so such growth may be false. The precursor's carbon has no sink in the model's main runs, so any that stays shuts the face, and limits the growth by assumption. A lack of deposition by the precursor alone, or a window's upper end, is therefore no sign that it's stable. In the other limit, if its carbon can also become graphite with no barrier, which may be too easy, the precursor alone still stops up to 650 °C in rev-vdW-DF2. Other residues, or fragments that don't reach bare C, can still shut the face, so that is no sign of stability either. "}], "agreement": {"margin": 25.0, "all methods": {"on_each_member's_sign": {"agree": 8, "disagree": 0}, "on_each_pair's_order": {"agree": 6, "disagree": 0, "too_close_to_tell": 22}}, "optB88-vdW against rev-vdW-DF2": {"on_each_member's_sign": {"agree": 8, "disagree": 0}, "on_each_pair's_order": {"agree": 12, "disagree": 0, "too_close_to_tell": 16}, "mean_difference": -3.12, "mean_absolute_difference_as_percent_of_the_mean_size": 1.3, "mean_absolute_difference_in_changes_between_members_as_percent_of_their_mean_size": 16.5}, "r²SCAN+rVV10 against rev-vdW-DF2": {"on_each_member's_sign": {"agree": 7, "disagree": 0}, "on_each_pair's_order": {"agree": 0, "disagree": 0, "too_close_to_tell": 21}, "mean_difference": 17.9, "mean_absolute_difference_as_percent_of_the_mean_size": 10.0, "mean_absolute_difference_in_changes_between_members_as_percent_of_their_mean_size": 118.5}}}, {"quantity": "the width of the film's window of self-limited growth up to 400 °C, in K (25 for each temperature in it)", "methods_and_checks": ["Our own mean-field simulations of thermal ALD on one face of the film, every 25 °C from 50 to 650 °C, with rate constants from plane-wave DFT: rev-vdW-DF2's structures and vibrations, and each functional's single points. Doses are 10 Pa of the precursor for 2 s and 100 Pa of each co-reactant for 10 s. optB88-vdW is close kin to rev-vdW-DF2, and RPBE has no dispersion, which can give a molecule a false barrier to landing. The model has only the film's own surface and buries free carbon only where a quantity says so, so it can miss the decomposition that ends a real window. It assumes that by-products never return, so that an uphill cycle can run, that a dose of Si or B limits itself, and that just one layer of a compound film can react in a cycle, and mixes freely. It also assumes that H and a co-reactant's own species don't crowd the precursor's, though in DFT's layers they do. Many windows rest on that, so a note gives rev-vdW-DF2's value with shared crowding where it differs. Each cycle has its own list of steps, whose choice can change a carbon-bearing precursor's growth hundreds of times, and decide whether there is any. A full layer can jam, since a step's products need their whole size in it, which can give a false lack of growth. Growth can be very sensitive to those sizes: making one residue 7% smaller cut one cycle's a hundredfold, and giving fragments that differ only in H their own sizes, in place of one, moved some onsets by over 200 K, in several functionals alike. Growth counts as the film's where it's near its composition, the precursor doesn't go on depositing with its residues, and no one foreign solid stays favoured, with over one atom a nm² of its foreign elements on the face, through all the doses (in unlimited growth, the precursor's) of the last cycle, or of most of the last ones where they swing. One usually is after some dose, so a real film may be impure. Growth doesn't count as self-limited where a longer dose of the precursor, or of a co-reactant with Al or Zn, was found to raise the deposit steeply, to several layers. All four functionals put every checked deposition from a halide, a carbonyl or RuO4 too far uphill, by about half of its enthalpy's mean size, so a lack of growth, or etching, may be false even where they agree. This model missed our pass mark against published processes (70% of each outcome right, and temperatures within 50 K, better than guessing their median and 75% in order). So did an earlier version, whose cases guided its changes. It ran at its own doses, on flat faces, and is fitted to no case, but wasn't built blind to any. Growth counted, self-limited or not, at any temperature that the paper tried, unless one foreign solid stayed favoured. The figures are rev-vdW-DF2's. Its new cases are too few for a pass. Of 6 processes that grew the metal, it grew it in 3, but all of those are just old cases with one more dose. In 6 that grew an oxide or a nitride, it grew no metal, but nothing else either. For 7 precursors, its temperatures of decomposition were a mean 219 K from the published ones (42% of the absolute temperature; +162 K with its sign), or 120 K (23%; +40 K) if their carbon can become graphite, against 85 K for guessing their median. Many of the published ones are only upper bounds, and one is disputed. On the old cases, which are no test of the changes, it grew the metal in 19 of the 24 that did (RPBE in 4, and rev-vdW-DF2 in 2 if every adsorbate crowds every other), and wrongly in 3 of the 11 that didn't. It was off by 78 K (16%; +58 K) in 18 lowest reported temperatures of growth, against 47 K for guessing, and by 267 K (50%; +255 K) in 8 of decomposition, or 126 K (24%; +37 K) with graphite, against 86 K. Temperatures outside 50 to 650 °C count as those ends, and without graphite 9 of the 15 precursors didn't decompose below 650 °C. Most of the processes that grew the metal burn the ligands of Ru, Rh or Ir, and none confirms the model's growth from a chloride, or of a silicide or an aluminide. The model also missed our pass mark on published processes for Co, Cu, Ni, Pt, W and four nitrides, with no silicide or aluminide among them. They were listed beforehand, but the model was then changed after runs on closely related cycles, and a few weren't calculated. In rev-vdW-DF2 it grew the metal in 13 of 15 that did (7 if every adsorbate crowds every other, and 4 in RPBE), though two of those were only a Cu precursor's own decomposition. The count stayed at 13 until more of nitrogen's steps were added, which made it 14, but that came after these results had been seen, so the gain is no test. It grew the metal in just 2 of 12 more that had been set aside as poorer tests. It grew a conducting nitride in 2 of 10 that did, and only from 450 °C. Of 28 that gave an oxide, another nitride or nothing, it wrongly grew the conductor in 11 (4 with that crowding), and nothing in 14. With O₂ or O₃ as the only co-reactant, all 12 processes of Co, Cu, Ni and W really gave oxides, but it gave the metal in 7. It was off by a mean 122 K (23% of the absolute temperature; +89 K with its sign) in 11 lowest reported temperatures of growth, most of all on the nitrides, against 79 K for guessing their median. In 11 temperatures of decomposition, many only bounds and none on Cu or Ni, it was off by 264 K (51%; +264 K), or 135 K (26%; +84 K) with graphite, against 66 K. Those figures count as 650 °C the 2 that didn't grow below that, and the 7 that didn't decompose (1 with graphite)."], "members": [{"member": "Si2Cl6 and then H2", "note": "Any metal from the precursor by itself grows at this compound face's rates, though it would soon cover the face, so such growth may be false. The precursor's carbon has no sink in the model's main runs, so any that stays shuts the face, and limits the growth by assumption. A lack of deposition by the precursor alone, or a window's upper end, is therefore no sign that it's stable. In the other limit, if its carbon can also become graphite with no barrier, which may be too easy, the precursor alone still stops up to 650 °C in rev-vdW-DF2. Other residues, or fragments that don't reach bare C, can still shut the face, so that is no sign of stability either. ", "rev-vdW-DF2": 0.0, "r²SCAN+rVV10": 0.0, "optB88-vdW": 0.0, "RPBE": 0.0}, {"member": "Si2H6", "note": "With shared crowding, 0 K. At 400 °C rev-vdW-DF2 favours solid C after Mo(C6H6)2, by 0.57 eV an atom. The model keeps such atoms on top, for another dose to remove, so a real film may be less pure, or that solid. Any metal from the precursor by itself grows at this compound face's rates, though it would soon cover the face, so such growth may be false. The precursor's carbon has no sink in the model's main runs, so any that stays shuts the face, and limits the growth by assumption. A lack of deposition by the precursor alone, or a window's upper end, is therefore no sign that it's stable. In the other limit, if its carbon can also become graphite with no barrier, which may be too easy, the precursor alone still stops up to 650 °C in rev-vdW-DF2. Other residues, or fragments that don't reach bare C, can still shut the face, so that is no sign of stability either. Near or below the simulated amounts of Si*, DFT's layers rebuild the face or react, so their saturation is unsure, and a real face may go on reacting.", "rev-vdW-DF2": 50.0, "r²SCAN+rVV10": 0.0, "optB88-vdW": 50.0, "RPBE": 0.0}, {"member": "Si3H8", "note": "With shared crowding, 0 K. At 400 °C rev-vdW-DF2 favours solid C after Mo(C6H6)2, by 0.57 eV an atom. The model keeps such atoms on top, for another dose to remove, so a real film may be less pure, or that solid. Any metal from the precursor by itself grows at this compound face's rates, though it would soon cover the face, so such growth may be false. The precursor's carbon has no sink in the model's main runs, so any that stays shuts the face, and limits the growth by assumption. A lack of deposition by the precursor alone, or a window's upper end, is therefore no sign that it's stable. In the other limit, if its carbon can also become graphite with no barrier, which may be too easy, the precursor alone still stops up to 650 °C in rev-vdW-DF2. Other residues, or fragments that don't reach bare C, can still shut the face, so that is no sign of stability either. Near or below the simulated amounts of Si*, DFT's layers rebuild the face or react, so their saturation is unsure, and a real face may go on reacting.", "rev-vdW-DF2": 50.0, "r²SCAN+rVV10": 0.0, "optB88-vdW": 25.0, "RPBE": 0.0}, {"member": "SiCl4 and then H2", "note": "Any metal from the precursor by itself grows at this compound face's rates, though it would soon cover the face, so such growth may be false. The precursor's carbon has no sink in the model's main runs, so any that stays shuts the face, and limits the growth by assumption. A lack of deposition by the precursor alone, or a window's upper end, is therefore no sign that it's stable. In the other limit, if its carbon can also become graphite with no barrier, which may be too easy, the precursor alone still stops up to 650 °C in rev-vdW-DF2. Other residues, or fragments that don't reach bare C, can still shut the face, so that is no sign of stability either. ", "rev-vdW-DF2": 0.0, "r²SCAN+rVV10": 0.0, "optB88-vdW": 0.0, "RPBE": 0.0}, {"member": "SiH2I2", "note": "With shared crowding, 0 K. At 400 °C rev-vdW-DF2 favours solid C after Mo(C6H6)2, by 0.57 eV an atom. The model keeps such atoms on top, for another dose to remove, so a real film may be less pure, or that solid. Any metal from the precursor by itself grows at this compound face's rates, though it would soon cover the face, so such growth may be false. The precursor's carbon has no sink in the model's main runs, so any that stays shuts the face, and limits the growth by assumption. A lack of deposition by the precursor alone, or a window's upper end, is therefore no sign that it's stable. In the other limit, if its carbon can also become graphite with no barrier, which may be too easy, the precursor alone still stops up to 650 °C in rev-vdW-DF2. Other residues, or fragments that don't reach bare C, can still shut the face, so that is no sign of stability either. Near or below the simulated amounts of Si*, DFT's layers rebuild the face or react, so their saturation is unsure, and a real face may go on reacting.", "rev-vdW-DF2": 50.0, "r²SCAN+rVV10": 0.0, "optB88-vdW": 50.0, "RPBE": 0.0}, {"member": "SiH3CH3", "note": "Any metal from the precursor by itself grows at this compound face's rates, though it would soon cover the face, so such growth may be false. The precursor's carbon has no sink in the model's main runs, so any that stays shuts the face, and limits the growth by assumption. A lack of deposition by the precursor alone, or a window's upper end, is therefore no sign that it's stable. In the other limit, if its carbon can also become graphite with no barrier, which may be too easy, the precursor alone still stops up to 650 °C in rev-vdW-DF2. Other residues, or fragments that don't reach bare C, can still shut the face, so that is no sign of stability either. Near or below the simulated amounts of CHC* and Si*, DFT's layers rebuild the face or react, so their saturation is unsure, and a real face may go on reacting.", "rev-vdW-DF2": 0.0, "r²SCAN+rVV10": 0.0, "optB88-vdW": 0.0, "RPBE": 0.0}, {"member": "SiH3Cl", "note": "With shared crowding, 0 K. At 400 °C rev-vdW-DF2 favours solid SiC after Mo(C6H6)2, by 0.67 eV an atom. The model keeps such atoms on top, for another dose to remove, so a real film may be less pure, or that solid. Any metal from the precursor by itself grows at this compound face's rates, though it would soon cover the face, so such growth may be false. The precursor's carbon has no sink in the model's main runs, so any that stays shuts the face, and limits the growth by assumption. A lack of deposition by the precursor alone, or a window's upper end, is therefore no sign that it's stable. In the other limit, if its carbon can also become graphite with no barrier, which may be too easy, the precursor alone still stops up to 650 °C in rev-vdW-DF2. Other residues, or fragments that don't reach bare C, can still shut the face, so that is no sign of stability either. Near or below the simulated amounts of Si*, DFT's layers rebuild the face or react, so their saturation is unsure, and a real face may go on reacting.", "rev-vdW-DF2": 50.0, "r²SCAN+rVV10": 0.0, "optB88-vdW": 50.0, "RPBE": 0.0}, {"member": "SiH3N(CH3)2", "note": "Any metal from the precursor by itself grows at this compound face's rates, though it would soon cover the face, so such growth may be false. The precursor's carbon has no sink in the model's main runs, so any that stays shuts the face, and limits the growth by assumption. A lack of deposition by the precursor alone, or a window's upper end, is therefore no sign that it's stable. In the other limit, if its carbon can also become graphite with no barrier, which may be too easy, the precursor alone still stops up to 650 °C in rev-vdW-DF2. Other residues, or fragments that don't reach bare C, can still shut the face, so that is no sign of stability either. Near or below the simulated amounts of Si*, DFT's layers rebuild the face or react, so their saturation is unsure, and a real face may go on reacting.", "rev-vdW-DF2": 0.0, "r²SCAN+rVV10": 0.0, "optB88-vdW": 0.0, "RPBE": 0.0}, {"member": "SiH4", "note": "With shared crowding, 0 K. At 400 °C rev-vdW-DF2 favours solid C after Mo(C6H6)2, by 0.57 eV an atom. The model keeps such atoms on top, for another dose to remove, so a real film may be less pure, or that solid. Any metal from the precursor by itself grows at this compound face's rates, though it would soon cover the face, so such growth may be false. The precursor's carbon has no sink in the model's main runs, so any that stays shuts the face, and limits the growth by assumption. A lack of deposition by the precursor alone, or a window's upper end, is therefore no sign that it's stable. In the other limit, if its carbon can also become graphite with no barrier, which may be too easy, the precursor alone still stops up to 650 °C in rev-vdW-DF2. Other residues, or fragments that don't reach bare C, can still shut the face, so that is no sign of stability either. Near or below the simulated amounts of Si*, DFT's layers rebuild the face or react, so their saturation is unsure, and a real face may go on reacting.", "rev-vdW-DF2": 50.0, "r²SCAN+rVV10": 0.0, "optB88-vdW": 50.0, "RPBE": 0.0}, {"member": "SiH4 and then H2", "note": "With shared crowding, 0 K. At 400 °C rev-vdW-DF2 favours solid C after Mo(C6H6)2, by 0.57 eV an atom. The model keeps such atoms on top, for another dose to remove, so a real film may be less pure, or that solid. Any metal from the precursor by itself grows at this compound face's rates, though it would soon cover the face, so such growth may be false. The precursor's carbon has no sink in the model's main runs, so any that stays shuts the face, and limits the growth by assumption. A lack of deposition by the precursor alone, or a window's upper end, is therefore no sign that it's stable. In the other limit, if its carbon can also become graphite with no barrier, which may be too easy, the precursor alone still stops up to 650 °C in rev-vdW-DF2. Other residues, or fragments that don't reach bare C, can still shut the face, so that is no sign of stability either. Near or below the simulated amounts of Si*, DFT's layers rebuild the face or react, so their saturation is unsure, and a real face may go on reacting.", "rev-vdW-DF2": 50.0, "r²SCAN+rVV10": 25.0, "optB88-vdW": 50.0, "RPBE": 0.0}, {"member": "SiHCl3 and then H2", "note": "Any metal from the precursor by itself grows at this compound face's rates, though it would soon cover the face, so such growth may be false. The precursor's carbon has no sink in the model's main runs, so any that stays shuts the face, and limits the growth by assumption. A lack of deposition by the precursor alone, or a window's upper end, is therefore no sign that it's stable. In the other limit, if its carbon can also become graphite with no barrier, which may be too easy, the precursor alone still stops up to 650 °C in rev-vdW-DF2. Other residues, or fragments that don't reach bare C, can still shut the face, so that is no sign of stability either. ", "rev-vdW-DF2": 0.0, "r²SCAN+rVV10": 0.0, "optB88-vdW": 0.0, "RPBE": 0.0}], "agreement": {"margin": 25.0, "all methods but RPBE": {"on_each_member's_sign": {"agree": 0, "disagree": 0, "too_close_to_tell": 11}, "on_each_pair's_order": {"agree": 0, "disagree": 0, "too_close_to_tell": 55}}, "all methods": {"on_each_member's_sign": {"agree": 0, "disagree": 0, "too_close_to_tell": 11}, "on_each_pair's_order": {"agree": 0, "disagree": 0, "too_close_to_tell": 55}}, "r²SCAN+rVV10 against rev-vdW-DF2": {"on_each_member's_sign": {"agree": 0, "disagree": 0, "too_close_to_tell": 11}, "on_each_pair's_order": {"agree": 0, "disagree": 0, "too_close_to_tell": 55}, "mean_difference": -25.0, "mean_absolute_difference_as_percent_of_the_mean_size": 91.7, "mean_absolute_difference_in_changes_between_members_as_percent_of_their_mean_size": 100.0}, "optB88-vdW against rev-vdW-DF2": {"on_each_member's_sign": {"agree": 5, "disagree": 0, "too_close_to_tell": 6}, "on_each_pair's_order": {"agree": 25, "disagree": 0, "too_close_to_tell": 30}, "mean_difference": -2.27, "mean_absolute_difference_as_percent_of_the_mean_size": 8.3, "mean_absolute_difference_in_changes_between_members_as_percent_of_their_mean_size": 16.7}, "RPBE against rev-vdW-DF2": {"on_each_member's_sign": {"agree": 0, "disagree": 0, "too_close_to_tell": 11}, "on_each_pair's_order": {"agree": 0, "disagree": 0, "too_close_to_tell": 55}, "mean_difference": -27.3, "mean_absolute_difference_as_percent_of_the_mean_size": 100.0, "mean_absolute_difference_in_changes_between_members_as_percent_of_their_mean_size": 100.0}}}]}